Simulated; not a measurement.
{"property": "how strain changes a point defect's energies", "host": "zinc-blende ZnS", "formula": "ZnS", "defect": "a vacancy of Zn paired with an interstitial H", "symbol": "v_Zn–H_i", "method": "Plane-wave PAW DFT, in a supercell of 256 sites with one k-point away from Γ, Gaussian smearing of 0.01 eV and no symmetry, at 0 K and without vibrations, dispersion or spin–orbit coupling. Each charge starts from its own lowest site, structure and spin, which a search of many sites, rebonded shapes and random moves had found in r²SCAN and HSE06, without strain and with an older build. HSE06 relaxed the atoms to 0.005 eV/Å without strain, and to 0.01 at each strain of the series. DD-r²SCAN and r²SCAN each moved the atoms again, without strain. Each method has its own lattice and elastic constants, and its cutoff's middle is 510 eV in HSE06, 570 eV in DD-r²SCAN and 570 eV in r²SCAN. DD-r²SCAN is a dielectric-dependent global hybrid on r²SCAN, whose 18.4% of exact exchange is the inverse of r²SCAN's optical permittivity. G₀W₀ gives only the slope of the host's gap, on r²SCAN's orbitals and lattice and among 6×6×6 k-points. Each relaxed cell was searched for lower electronic states. A strained one starts from the unstrained structure and magnetic order, so another form may come lower under strain. Dipoles come from the stress less the perfect supercell's, averaged over the defect's own symmetry. Charged formation energies have Kumagai and Oba's correction, with r²SCAN's static permittivity and its slope in the strain. Their dipoles take the band edge's own slope, in place of the program's estimated offset.", "known_error": "Against measurements, and as a share of their mean size, HSE06 missed the volumes of 12 dopants in Si, Ge, GaAs and diamond by 20% on average, the pressure shifts of 16 levels in Si, Ge, GaAs and InP by 19%, and the traceless dipoles of 6 defects in Si and diamond by 26%, with every clear sign right. Most of those levels' shifts are largely the band's own. No other host was checked, and so no oxide or nitride.", "definitions": "Strain and stress are positive in tension. The conventional cell's a lies along x and its b in the plane of x and y, and tensors are listed as xx, yy, zz, yz, xz and xy. The elastic dipole is minus the formation energy's slope in the strain, with the atoms' chemical potentials fixed. The relaxation volume is that energy's slope in the pressure, where 1 Å³ is 6.24 meV/GPa. It's the crystal's change of volume at a fixed number of sites. An atom's listed neighbours are only its nearest, and may leave out bonds that are over about a tenth longer. So these volumes and the series leave out the new site that a vacancy's atom may take elsewhere, which its formation volume and enthalpy would include. A charged defect's values depend on where its electrons go, and have the Fermi level tied to the valence band's top unless they name the conduction band. Where a strain splits either edge, dipoles and slopes take its mean, while the series takes the highest valence state and the lowest conduction one. Under biaxial strain the crystal is a film on the named plane with a free face, and under uniaxial stress a bar along the named direction with free sides, both by linear elasticity. Slopes are for the printed orientation under each equivalent plane or direction. The series takes at each sign the one that lowers the energy most, as if the defect could turn.", "notes": ["By the search it can also take the charge +1, at which it wasn't strained."], "host_crystal": {"space_group": "F-43m", "a_b_c_Å": {"HSE06": [5.425, 5.425, 5.425], "DD-r²SCAN": [5.393, 5.393, 5.393], "r²SCAN": [5.39, 5.39, 5.39]}, "volume_per_atom_Å3": {"HSE06": 19.96, "DD-r²SCAN": 19.61, "r²SCAN": 19.58}, "bulk_modulus_GPa": {"HSE06": 75, "DD-r²SCAN": 80, "r²SCAN": 79}, "elastic_constants_in_HSE06_GPa": {"C11": 103, "C12": 61, "C44": 48}, "band_gap_eV": {"HSE06": 3.28, "DD-r²SCAN": 3.93, "r²SCAN": 2.71}, "gap_under_pressure_meV_per_GPa": {"HSE06": 63.2, "DD-r²SCAN": 61.7, "r²SCAN": 58.5, "G₀W₀": 63.8}, "dipole_to_add_per_unit_charge_for_the_conduction_band_in_HSE06_eV": [4.7, 4.7, 4.7, 0.0, 0.0, 0.0]}, "states": [{"charge": -1, "net_spin_μB": 0, "structure_in_HSE06": {"point_group_within_0.04_Å": "3m", "in_words": "One H lies between the sites, with 1 S at 1.36 Å. A site of Zn, which in the perfect crystal has 4 neighbours at a mean 2.35 Å, is empty, with 3 S at 2.27 Å and 1 S at 2.50 Å from its middle.", "nearest_atoms_Å": ["H 0.33 0.33 0.33", "S 1.11 1.11 1.11", "S -1.63 1.00 -1.63", "S 1.00 -1.63 -1.63", "S -1.63 -1.63 1.00"]}, "Bader_charges_and_volumes_in_HSE06": "H +0.12 e and 5.2 Å³; the perfect host's S -0.98 e and 26.7 Å³; the perfect host's Zn +0.98 e and 13.2 Å³", "elastic_dipole_eV": {"HSE06": [-1.8, -1.8, -1.8, -0.7, -0.7, -0.7], "DD-r²SCAN": [-2.3, -2.3, -2.3, -0.7, -0.7, -0.7], "r²SCAN": [-2.5, -2.5, -2.5, -0.7, -0.7, -0.7]}, "relaxation_volume_Å3": {"HSE06": -3.8, "DD-r²SCAN": -4.6, "r²SCAN": -5.0}, "relaxation_volume_with_the_Fermi_level_at_the_conduction_band_Å3": {"HSE06": -13.9, "DD-r²SCAN": -14.5, "r²SCAN": -14.4}, "slopes_of_the_formation_energy": {"meV_per_%_of_biaxial_strain": {"(0 0 1), (0 1 0), (1 0 0)": {"HSE06": 15, "DD-r²SCAN": 18, "r²SCAN": 20}}, "meV_per_%_of_strain_under_uniaxial_stress": {"[1 1 0], [0 1 1], [1 0 1]": {"HSE06": 15, "DD-r²SCAN": 17, "r²SCAN": 17}, "[1 -1 0], [1 0 -1], [0 1 -1]": {"HSE06": 0, "DD-r²SCAN": 2, "r²SCAN": 3}}}}], "agreement_of_the_methods": "Each of the defect's volumes and slopes has 3 methods. Of the 4 that aren't close to zero, they agree on every sign, and their range is a median 20% of the largest size.", "series_in_HSE06": {"hydrostatic_pressure": {"volume_change_%": [-1.5, 0.0, 1.5], "pressure_GPa": [1.16, 0.0, -1.09], "band_gap_eV": [3.356, 3.285, 3.214], "charge_-1": {"change_in_formation_energy_meV": [-36, 0, 21], "mean_distance_from_H_to_its_1_nearest_S_Å": [1.357, 1.356, 1.356], "mean_distance_from_an_empty_site_of_Zn_to_its_neighbours_Å": [2.287, 2.327, 2.367]}}, "biaxial_strain_on_(0 0 1)_unless_another_is_named": {"strain_%": [-2.0, -1.0, 0.0, 1.0, 2.0], "stress_GPa": [-1.97, -0.95, 0.0, 0.9, 1.75], "volume_change_per_unit_strain": 0.82, "band_gap_eV": [3.301, 3.295, 3.285, 3.195, 3.109], "rise_of_the_valence_top_beyond_its_mean_slope_meV": [58, 27, 0, 50, 95], "what_spin–orbit_coupling_would_add_to_that_rise_meV": [-1, 0, 0, -14, -19], "charge_-1": {"change_in_formation_energy_meV": [-110, -48, 0, -40, -85], "mean_distance_from_H_to_its_1_nearest_S_Å": [1.357, 1.357, 1.356, 1.356, 1.355], "mean_distance_from_an_empty_site_of_Zn_to_its_neighbours_Å": [2.288, 2.306, 2.327, 2.348, 2.37]}}, "uniaxial_stress_along_[1 1 0]_unless_another_is_named": {"strain_%": [-1.0, 0.0, 1.0], "stress_GPa": [-0.96, 0.0, 0.92], "volume_change_per_unit_strain": 0.42, "band_gap_eV": [3.261, 3.285, 3.238], "rise_of_the_valence_top_beyond_its_mean_slope_meV": [42, 0, 25], "what_spin–orbit_coupling_would_add_to_that_rise_meV": [-13, 0, -5], "charge_-1": {"direction": ["[1 1 0]", null, "[1 -1 0]"], "change_in_formation_energy_meV": [-60, 0, -27], "mean_distance_from_H_to_its_1_nearest_S_Å": [1.357, 1.356, 1.356], "mean_distance_from_an_empty_site_of_Zn_to_its_neighbours_Å": [2.316, 2.327, 2.337]}}}, "run_times": ["HSE06 relaxation and search for lower states of the perfect supercell, in the DFT code (256 atoms): 72 s on one H200.", "HSE06 relaxation and search for lower states, in the DFT code (256 atoms): 84 s on one H100.", "HSE06 relaxations and searches for lower states under strain of the perfect supercell, in the DFT code, 4 runs (256 atoms): 132 to 254 s each on one H200.", "HSE06 relaxations and searches for lower states under strain, in the DFT code (256 atoms): 628 s on one H100.", "DD-r²SCAN relaxation and search for lower states of the perfect supercell, in the DFT code (256 atoms): 98 s on one H200.", "DD-r²SCAN relaxation and search for lower states, in the DFT code (256 atoms): 118 s on one H100.", "r²SCAN relaxation and search for lower states of the perfect supercell, in the DFT code (256 atoms): 295 s on 32 vCPUs (AMD EPYC).", "r²SCAN relaxation and search for lower states, in the DFT code (256 atoms): 330 s on 32 vCPUs (Intel Xeon)."]}